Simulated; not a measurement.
{"what": "One Kr atom of 25 eV hits fluorinated monoclinic HfO₂(-111), with 18.3 F per nm², along the normal, as an ion from a plasma would", "aimed_at": "point 1 of an evenly scattered sequence", "series": "Other records change one of the energy, the projectile, the angle, the aim and the surface.", "method": "Born–Oppenheimer dynamics on r²SCAN forces from plane-wave PAW DFT in VASP, at a cutoff of 400 eV, with the PAW files F_GW_new, Hf_sv_GW, O_GW_new and Kr_GW, the Γ point, Gaussian smearing of 0.08 eV and no dipole correction. Our script moved the atoms by velocity Verlet, with a varying time step. The slab was relaxed in r²SCAN, to forces of 0.04 eV/Å, and starts at rest, with no thermal or zero-point motion. The Kr arrives as a neutral atom with 25 eV far from the surface, and stands for an ion that has been neutralised on its way in. The atoms at the slab's back are on weak springs, with friction and a mass of at least 16 daltons, so that they take up the shock as a deep solid would. Atoms over 4.6 Å to the side of the first contact have a weaker friction, which takes up what would have spread sideways, unless the projectile has touched them or they're off their sites. Spin-polarised states are tried as atoms come loose. They're also tried every 70 steps while a bond is broken. From 188 fs on, up to 32 more trials come every four steps while a recoil of B, C, N, O, S, Se, Mo or W that has been torn from its bonds has no moment, or has come back with a high spin (when a lower one is tried), and up to 20 of them every ten steps while a bond is broken and there's no spin. A torn recoil counts as loose. If a trial's state is lower, and the atom or group that gains the moment is loose, that gets the difference back as motion, having been pulled back by too high a state. Otherwise the difference is lost. Whatever comes clear of the slab is taken out of the cell, and its energy is corrected for the rest of its way by calculating it and the slab apart. The run ends 60 fs after the last atom had 1 eV or was on its way out, or at a limit of time or steps. It goes on for up to 510 fs after the hardest collision while a halogen, or a projectile heavier than He, is driven in and most of the energy is potential, since it may then rebound. If a bond has changed, an atom other than H is over 2 Å from its place, or the slab has gained or lost an atom, it's then relaxed with its back held, which is a sudden quench.", "surface": "The slab was cut from the bulk crystal, with 3 trilayers, of which the lowest is held. Some of the top layer's O were each exchanged for two F, at places that were sought with the learned potential PET-MAD and ranked in r²SCAN+rVV10. That layer is an oxyfluoride, with about a quarter of the F below the surface. Its back has the same ending, which is held too. The cell is Hf₃₆O₄₈F₄₈, over 131 Å², and 10.8 Å thick. Here only 45 atoms count as its back, and the rest are free.", "known_errors": "This is one trajectory, and no yield or mean. The first collision changes smoothly with the aim and the energy, but what leaves and what damage stays can change wholly with a shift of a few tenths of an Å, as a real surface's vibrations would bring. The surface is undamaged, where one under a plasma is soon disordered. The electrons stay in their ground state, so an ion's neutralisation energy and any heating of the electrons are left out. Along the part of its path that lies no more than 1 Å outside the slab, Lindhard and Scharff's formula puts the projectile's loss to them at 2.2 eV (9% of its energy), which is only a rough guide for so slow an atom, and ignores the slab's gap, which should lessen it. The usual cells' sizes and frictions were tested with the learned potential NEP89 and a ZBL repulsion, on 780 impacts of Ar at 25 to 75 eV on 13 surfaces, against cells of about 800 to 1,500 atoms, which for the amorphous ones were wider but no deeper. The projectile's fate was the same in 97%, and the energy that it kept differed by a mean 0.4% of the impact's. Where either cell lost an atom off its top, both lost as many in about 70%. The counts of broken bonds differed by 28% of their mean. This sort of impact hasn't been checked against measurements.", "doubts": ["Some of these results are doubtful; see the notes after them."], "depths": "Depths count down from the host's top, which is the highest atom of its own elements in the slab at rest, outside any loose molecule, and are negative above that. Bonds are judged by distance.", "first_atoms_near_the_line_of_flight_in_r²SCAN": [{"atom": "F", "depth_Å": -0.96, "off_the_line_by_Å": 1.14, "bonded_to": "2 Hf", "its_shortest_bond_Å": 2.0, "Bader_charge_e": -0.71}, {"atom": "Hf", "depth_Å": 0.48, "off_the_line_by_Å": 1.3, "bonded_to": "3 O and 4 F", "its_shortest_bond_Å": 1.96, "Bader_charge_e": 2.69}, {"atom": "O", "depth_Å": 0.09, "off_the_line_by_Å": 1.92, "bonded_to": "3 Hf", "its_shortest_bond_Å": 1.96, "Bader_charge_e": -1.25}, {"atom": "F", "depth_Å": 1.08, "off_the_line_by_Å": 0.93, "bonded_to": "3 Hf", "its_shortest_bond_Å": 2.13, "Bader_charge_e": -0.78}], "outcome_in_r²SCAN": "The Kr is reflected, and keeps 3.39 eV (13.6% of its energy). Nothing else leaves within 317 fs. Once relaxed, atoms of the slab that have moved by over 1 Å: none. The furthest move is 0.66 Å. Bonds between its remaining atoms that are broken: 1 Hf–F. New ones: none. That is only a rearrangement, within 0.2 eV of the untouched slab's energy.", "the_trajectory_in_r²SCAN": {"fs": 317, "steps": 118, "the_projectile's_greatest_depth_Å": -0.52, "its_closest_approaches_Å": {"F": 1.93, "Hf": 2.05, "O": 2.23}, "what_came_clear": [{"what": "Kr", "through": "the top", "clear_after_fs": 257, "kinetic_energy_far_away_eV": 3.39, "degrees_from_the_normal": 22, "turned_by_degrees": 158, "cost_of_the_rest_of_its_way_when_taken_out_eV": 0.03}], "greatest_kinetic_energy_of_one_of_the_slab's_atoms_eV": {"O": {"in_the_trajectory": 0.85, "from_a_head-on_collision_of_two_free_atoms": 13.46}, "Hf": {"in_the_trajectory": 2.75, "from_a_head-on_collision_of_two_free_atoms": 21.74}, "F": {"in_the_trajectory": 3.73, "from_a_head-on_collision_of_two_free_atoms": 15.07}}, "where_the_energy_is_at_the_end_eV": {"the_motion_of_all_that_left": 3.39, "the_motion_of_all_that_stayed": 7.41, "potential_energy": 8.16, "taken_up_by_friction": 6.6, "lost_by_the_total's_error": -0.56}, "some_steps": {"columns": ["fs", "the projectile's depth, Å", "its kinetic energy, eV", "its nearest atom, Å", "the slab's kinetic energy, eV", "the potential energy, eV"], "rows": [[1.3, -4.13, 25.02, "F 3.37", 0.0, -0.02], [9.8, -3.48, 24.91, "F 2.77", 0.0, 0.1], [18.4, -2.84, 23.79, "F 2.23", 0.07, 1.15], [27.1, -2.22, 19.54, "F 1.93", 1.49, 4.0], [38.7, -1.52, 13.97, "F 2.21", 3.7, 7.35], [52.8, -0.87, 5.86, "Hf 2.05", 7.89, 11.3], [55.2, -0.8, 4.83, "Hf 2.05", 8.39, 11.84], [74.2, -0.53, 3.0, "F 2.42", 8.16, 13.8], [134.2, -1.22, 2.45, "F 2.64", 7.86, 13.6], [181.8, -2.34, 3.19, "F 2.85", 8.39, 11.18], [205.8, -2.94, 3.31, "F 2.80", 9.23, 9.48], [253.8, -4.18, 3.42, "F 3.68", 9.08, 8.3], [295.8, null, null, null, 8.16, 8.08]]}}, "the_hardest_collision": {"about": "The step with the greatest force on the projectile, before anything had left. Its potential energy counts from the slab at rest and the projectile far away, and is a single point in each method on r²SCAN's structures.", "fs": 55.2, "depth_Å": -0.8, "nearest_atom": "Hf", "distance_Å": 2.05, "r²SCAN_force_eV_per_Å": 20.1, "the_projectile's_kinetic_energy_eV": 4.83, "potential_energy_eV": {"r²SCAN": 11.84, "r²SCAN+rVV10": 11.52, "PBEsol": 11.0, "RPBE": 12.86}, "the_methods'_spread": "1.86 eV, which is 7% of the impact's energy", "potential_energy_in_tests_eV": {"r²SCAN with a cutoff of 600 eV": 11.84}}, "afterwards": {"about": "The slab was relaxed in r²SCAN to forces of 0.06 eV/Å, which can leave a few tenths of an eV of strain. The lasting energy is that of this slab, and of each atom or group that was taken out, relaxed and at rest, over the untouched slab's and the free projectile's. The other methods' are single points on r²SCAN's structures.", "lasting_energy_eV (negative is downhill)": {"r²SCAN": 0.0, "r²SCAN+rVV10": 0.04, "PBEsol": 0.02, "RPBE": -0.21}, "methods_on_its_sign": "too near zero to tell"}, "starting_structure": {"about": "36 atoms at and beneath the first contact, relaxed in r²SCAN. All places are in Cartesian Å, with x and y from the aim, and z from the host's top. The line of flight crosses x = y = 0 at z = 3.78.", "cell": [[11.87, 0.0, 0.0], [-4.945, 11.033, 0.0], [0.0, 0.0, 24.8]], "r²SCAN_gap_on_these_k-points_eV": 5.22, "atoms": ["F -0.35 3.53 1.78", "F -1.01 -3.82 1.78", "F 1.84 -3.21 1.19", "F -3.76 0.47 1.19", "F 0.22 -1.12 0.96", "F 2.80 -0.61 0.89", "F -2.80 3.07 0.89", "F 1.07 1.84 0.64", "F -2.29 -2.15 0.33", "F 3.97 1.53 0.33", "Hf -0.69 3.01 0.00", "Hf -1.35 -4.34 0.00", "O -1.52 1.18 -0.09", "O 4.09 -2.50 -0.09", "Hf 1.99 -2.06 -0.30", "Hf -3.61 1.62 -0.29", "Hf -1.10 -0.69 -0.48", "F -0.04 -2.76 -0.73", "F 0.62 4.60 -0.72", "Hf 2.21 1.47 -0.98", "Hf -4.06 -2.20 -0.98", "F 0.90 -0.24 -1.08", "O -3.17 -0.35 -1.21", "O 3.09 3.33 -1.21", "O 3.35 -0.26 -1.43", "O -2.25 3.42 -1.43", "O 0.46 2.26 -1.71", "O -1.10 -1.10 -2.42", "O 1.71 -2.06 -2.73", "O 2.50 1.56 -3.08", "Hf -2.79 -0.16 -3.35", "O -1.51 1.39 -3.54", "Hf 2.99 -0.50 -3.55", "Hf 0.44 2.02 -3.77", "Hf -0.03 -2.00 -3.97", "O 0.94 -0.04 -4.25"]}, "notes_on_the_results": {"doubts": ["The total energy rose by up to 0.57 eV (2% of the impact's energy)."]}, "run_times": ["r²SCAN relaxation in VASP (132 atoms): 1,731 s on 32 vCPUs (AMD EPYC).", "single points of a free atom or molecule in VASP, in several spin states (r²SCAN), 2 runs (1 atoms): 33 to 42 s each on 16 vCPUs (AMD EPYC, Intel Xeon).", "a leg of a r²SCAN trajectory in VASP, 2 runs (133 atoms): 7,068 to 7,318 s each on 32 vCPUs (AMD EPYC, Intel Xeon).", "single points in VASP (r²SCAN, r²SCAN+rVV10, PBEsol, RPBE), 3 runs (132 to 133 atoms): 356 to 672 s each on 32 vCPUs (AMD EPYC).", "single points of a free atom or molecule in VASP, in several spin states (r²SCAN, r²SCAN+rVV10, PBEsol, RPBE) (1 atoms): 46 s on 16 vCPUs (AMD EPYC).", "r²SCAN relaxation in VASP, after an impact (132 atoms): 2,403 s on 32 vCPUs (AMD EPYC).", "r²SCAN single point in VASP, with Bader's charges by critic2 (132 atoms): 262 s on 32 vCPUs (AMD EPYC).", "single point in VASP (r²SCAN), 2 runs (132 to 133 atoms): 528 to 530 s each on 32 vCPUs (AMD EPYC)."]}